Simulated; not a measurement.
{"formula": "Mn6GeSi", "space_group": "P4/mmm", "property": "orbital make-up of the electronic states", "method": {"name": "r²SCAN, with Löwdin's projections of the states", "program": "our DFT code", "known_error": "In our tests on 61 crystals, our DFT code and VASP agreed within 0.05 eV on a centre and 1 point on a share nine times in ten, but another choice of orbitals often changes a share by 10 to 60% of itself, and typically moves a centre by 0.1 eV, or by 0.3 for an early metal's d and 0.7 for a metal's p."}, "notes": ["Our DFT code projects the states on free atoms' orbitals, made orthogonal by Löwdin's method, and our own script averages over energy, so counts and shares are approximate.", "A shell's centre is the mean energy of the middle 80% of its filled states, over all its element's atoms, and its marks are the means around their 10% and 90% points. Its count includes its share of the bonds, so a formally empty shell has one too.", "Energies are from the Fermi level, and states are counted down to −12 eV, or −17 for Ge 4s, Ge 4p and Si 3p. A shell may have gaps between its marks, so its centre is a mean and needn't be a level. Weight in a distant band can pull a mark far out, and the centre too.", "Densities of states are of both spins, and are converged to about 5%, except beside narrow peaks and in dips. Those at the Fermi level are averaged over about 0.1 eV, so beside a steep edge they take in its tail.", "The rest of the states lies in shells that aren't named, such as most elements' outer s, or in no orbital, as between the atoms. Most metals' empty p shells aren't projected on, so their neighbours' counts and shares take in part of that weight.", "The remaining notes are on the crystal's structure and ground state.", "A non-collinear magnetic order, of which none was calculated, may be lower.", "r²SCAN can give a metal moments that are too large, or that the real one lacks, and can choose the wrong order.", "r²SCAN's large moments on Mn made several metals' volumes over 5% too large in our tests."], "caution": "The crystal's structure or ground state is in some doubt; see the notes after the results.", "values": {"filled_shells": {"Mn 3d": {"electrons_per_atom": 5.7, "centre_eV": -2.63, "lower_mark_eV": -4.5, "upper_mark_eV": -0.8}, "Ge 4s": {"electrons_per_atom": 1.5, "centre_eV": -9.57, "lower_mark_eV": -11.0, "upper_mark_eV": -4.1}, "Ge 4p": {"electrons_per_atom": 3.4, "centre_eV": -3.97, "lower_mark_eV": -6.2, "upper_mark_eV": -1.0}, "Si 3p": {"electrons_per_atom": 3.3, "centre_eV": -4.13, "lower_mark_eV": -6.3, "upper_mark_eV": -1.2}}, "states_at_the_fermi_level_per_eV_per_atom": 0.49, "mean_states_per_eV_per_atom_in_ranges_from_the_fermi_level": {"−1.5 to 0 eV": 0.76, "−0.3 to 0 eV": 0.54, "0 to 0.3 eV": 0.52, "0 to 1.5 eV": 0.72}, "shares_at_the_fermi_level_percent": {"Mn 3d": 81, "Si 3p": 4, "Ge 4p": 4, "the rest": 11}, "states_at_the_fermi_level_per_eV_per_atom_of_its_element": {"Mn 3d": 0.52, "Ge 4s": 0.015, "Ge 4p": 0.16, "Si 3p": 0.17}}, "structure": {"cell": {"a": 3.786, "c": 7.393}, "sites": [["Mn", "1a", 0, 0, 0], ["Mn", "1b", 0, 0, 0.5], ["Mn", "4i", 0, 0.5, 0.2584], ["Ge", "1c", 0.5, 0.5, 0], ["Si", "1d", 0.5, 0.5, 0.5]], "relaxed_in": "r²SCAN", "starting_structure": "a guess, made by putting other elements into another crystal's structure, and relaxing or resizing it with learned potentials"}, "ground_state": {"method": "r²SCAN", "program": "our DFT code", "energy_above_hull_meV_per_atom": 37, "magnetic_order": "ferrimagnetic", "kind_of_order_is_decided_in_this_method": false}, "notes_on_the_results": {"notes": ["Within 1.5 eV of the Fermi level the density of states, per eV and atom and averaged over about 0.1 eV, is highest (1.16) at the lower end of that range. Within 1.5 eV of the Fermi level it is lowest (0.47) at −0.05 eV.", "The remaining notes are on the crystal's structure and ground state.", "Learned potentials relaxed some other structures of this formula and put them higher, and DFT didn't calculate them, so one may still be lower.", "The magnetic order is undecided, since the lowest states are too close to rank with confidence.", "In its magnetic order, a distortion shifts atoms by up to 0.08 Å, which is averaged out in the structure that is given."]}, "run_times": {"this_property": ["Our DFT code, r²SCAN single point with density of states (8 atoms, 405 k-points, 2,601-point k-mesh for the density of states, spin-polarised): 37 s on 16 vCPUs (AMD EPYC)."]}}